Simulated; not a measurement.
{"series": "Adsorption of the compounds MF6 on bare rutile SnO₂(110)", "what_changes": "the central atom M", "about": "These values are gathered from the members' own records, and the series may have further members that aren't given here. A pair of members is compared in the methods that have both. The methods disagree on it if two put it in opposite orders, each by more than any stated margin, and it's otherwise too close to tell if one is within that margin. Signs are counted likewise. A percentage is null where the mean size is within the margin. Agreement between methods doesn't show that they're right.", "quantities": [{"quantity": "adsorption energy, in eV", "methods_and_checks": ["Plane-wave PAW DFT, with one adsorbate in a periodic slab's cell. A learned potential proposed the poses, r²SCAN+rVV10 relaxed the best, and the other functionals took its lowest structure, which they relaxed again on metals and left as it was elsewhere, so another form may be lower in them. Each value is for the lowest structure found in which the adsorbate stays whole, counted from the clean slab and the free adsorbate, and is negative for binding. A member that reacted in every start, or in effect in its lowest structure, is missing. Reactions weren't searched for and no barrier was calculated, so a member with no remark on a lower product may be only metastable too. Members can also differ in their cell, as each one's coverage shows, and unlike surfaces in their slab's thickness and in how fully they're ended."], "members": [{"member": "SF6", "note": "0.8 per nm²; no bond to the surface; its class is unchecked against measurements", "r²SCAN+rVV10": -0.53, "rev-vdW-DF2": -0.33, "RPBE-D3": -0.25, "HSE06-D3": -0.45, "ωB97M-V": -0.55}, {"member": "MoF6", "note": "0.8 per nm²; F bonded to the surface's Sn at 2.33 Å; the search also met a lower product of a reaction, at -2.45 eV in r²SCAN+rVV10; its class is unchecked against measurements; its own record has a doubt", "r²SCAN+rVV10": -1.04, "rev-vdW-DF2": -0.68, "RPBE-D3": -0.59, "HSE06-D3": -0.87}, {"member": "WF6", "note": "0.8 per nm²; W bonded to the surface's O at 1.98 Å, with 1 W–F bond much stretched; its class is unchecked against measurements; its own record has a doubt", "r²SCAN+rVV10": -1.67, "rev-vdW-DF2": -1.08, "RPBE-D3": -0.78, "HSE06-D3": -1.55, "ωB97M-V": -1.71}], "agreement": {"margin": 0.05, "all methods": {"on_each_member's_sign": {"agree": 3, "disagree": 0}, "on_each_pair's_order": {"agree": 3, "disagree": 0}}, "rev-vdW-DF2 against r²SCAN+rVV10": {"on_each_member's_sign": {"agree": 3, "disagree": 0}, "on_each_pair's_order": {"agree": 3, "disagree": 0}, "mean_difference": 0.383, "mean_absolute_difference_as_percent_of_the_mean_size": 35.5, "mean_absolute_difference_in_changes_between_members_as_percent_of_their_mean_size": 34.2}, "RPBE-D3 against r²SCAN+rVV10": {"on_each_member's_sign": {"agree": 3, "disagree": 0}, "on_each_pair's_order": {"agree": 3, "disagree": 0}, "mean_difference": 0.54, "mean_absolute_difference_as_percent_of_the_mean_size": 50.0, "mean_absolute_difference_in_changes_between_members_as_percent_of_their_mean_size": 53.5}, "HSE06-D3 against r²SCAN+rVV10": {"on_each_member's_sign": {"agree": 3, "disagree": 0}, "on_each_pair's_order": {"agree": 3, "disagree": 0}, "mean_difference": 0.123, "mean_absolute_difference_as_percent_of_the_mean_size": 11.4, "mean_absolute_difference_in_changes_between_members_as_percent_of_their_mean_size": 7.9}, "ωB97M-V against r²SCAN+rVV10": {"on_each_member's_sign": {"agree": 2, "disagree": 0}, "on_each_pair's_order": {"agree": 1, "disagree": 0}, "mean_difference": -0.03, "mean_absolute_difference_as_percent_of_the_mean_size": 2.7, "mean_absolute_difference_in_changes_between_members_as_percent_of_their_mean_size": 1.8}}}]}